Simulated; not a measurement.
{"formula": "Rb2AlTe3O12", "space_group": "R-3m", "property": "Bader charges", "method": {"name": "r²SCAN, with Bader's analysis of the density", "program": "our DFT code", "known_error": "In our tests on over 100 crystals, our DFT code's and VASP's mean charges of an element differed by 0.01 e in the median, and by about 0.3 e at most, in perchlorates, where our DFT code's match a calculation with all the electrons."}, "notes": ["A Bader charge is not an oxidation state: in a salt it's usually smaller, and in an alloy it also counts how the atoms share the space.", "Our own script averages the atoms' charges, and gives any maximum of the density on a bond between two like atoms of a non-metal or metalloid to those atoms.", "Electrons between the atoms, as in an electride, count as an atom's unless the density has a maximum there.", "The values leave out spin–orbit coupling.", "The remaining notes are on the crystal's structure and ground state.", "Without a U, r²SCAN can turn an insulating oxide or halide with moments into a metal.", "r²SCAN can give a metal moments that are too large, or that the real one lacks, and can choose the wrong order."], "caution": "The crystal's structure or ground state is in some doubt; see the notes after the results.", "structure": {"cell": {"a": 7.175, "c": 16.918}, "sites": [["Rb", "6c", 0, 0, 0.3686], ["Al", "3a", 0, 0, 0], ["Te", "9d", 0.5, 0, 0.5], ["O", "18h", 0.1275, 0.8725, 0.9399], ["O", "18h", 0.1315, 0.8685, 0.1944]], "relaxed_in": "r²SCAN", "starting_structure": "a guess, made by putting other elements into another crystal's structure, and relaxing or resizing it with learned potentials"}, "values": {"mean_charges_e": {"Rb": 0.91, "Al": 2.61, "Te": 3.5, "O": -1.24}, "mean_basin_volumes_Å3": {"Rb": 26.6, "Al": 3.1, "Te": 8.4, "O": 14.2}}, "ground_state": {"method": "r²SCAN", "program": "our DFT code", "energy_above_hull_meV_per_atom": 5, "magnetic_order": "ferromagnetic", "kind_of_order_is_decided_in_this_method": false}, "notes_on_the_results": {"notes": ["The remaining notes are on the crystal's structure and ground state.", "The magnetic order is undecided, since a rougher run with opposed spins, which are slight within the atomic spheres, ended near or below parallel spins and wasn't followed up.", "The ground state's Fermi level lies about 0.2 eV below a gap of about 1.9 eV, with 1 hole between them for every 18 atoms."]}, "run_times": {"this_property": ["Our DFT code, r²SCAN single point with Bader charges (18 atoms, 7×7×7 k-mesh, spin-polarised): 41 s on 16 vCPUs (Intel Xeon)."]}}